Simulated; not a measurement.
{"material": "I-43m Ca₄Al₆O₁₃(100) on R-3m Ca₂PI(10-14)", "family": "junctions of semiconductors and insulators", "design": {"substrate": "Ca2PI", "film": "Ca4Al6O13", "fit": 1}, "method": "One abrupt interface between two stoichiometric slabs in vacuum, at 0 K, with the film strained to the substrate. Indices are on the axes of each space group's standard setting. Each crystal was relaxed beforehand in r²SCAN+rVV10 in VASP. The learned potential PET-MAD ranked its faces and endings, and with D3 chose the arrangement, and but for magnetic metals and some other magnets set the film's thinning and inner displacements and each slab's far face, which DFT holds as they are. r²SCAN+rVV10 in our DFT code (PAW, 480 eV, dipole correction) relaxed up to 6 Å on each side of the interface, and the same atoms of each slab alone, for up to three pairs of endings. The values are those of the pair with the highest work of separation less the cost of its two cuts, which is the potential's less what the bare slabs gain in DFT. Band edges are those of the unstrained bulk crystals in HSE06, plus any spin–orbit shift from r²SCAN in VASP, lined up by the atoms' potentials in each slab's middle, and followed to the interface along any field there.", "check_against_measurements": {"summary": "The valence offsets were compared with published measurements on 103 pairs, whatever face was measured, and the conduction offsets on 40, many of them derived from measured gaps. They were 0.91 and 0.93 eV off (root mean square). Half of the valence offsets were within 0.38 eV, but 19 missed by over 1 eV, and the worst by 3.9 eV. Sorted afterwards, those with a face that is said to be made neutral by a partly filled plane, or with a warning of a field, did no better than predicting no change, and those with a gap of over 6 eV were about 1.2 eV off. The work and the dipole are unchecked. About a fifth of the library was added after this comparison: most of its magnets, ordered alloys and semimetals, every crystal of over 24 atoms, and those with Pr, Nd or a noble gas.", "properties": {"valence offset": {"bar": "missed, with a mean error in a change of 0.92 eV, against a bar of 0.35 and 1.76 for predicting no change", "least_change_taken_as_resolved": "0.95 eV"}, "conduction offset": {"bar": "missed, with a mean error in a change of 0.70 eV, against a bar of 0.35 and 1.42 for predicting no change", "least_change_taken_as_resolved": "0.95 eV"}}}, "known_limit": "Our DFT code often warns that a k-mesh, which is shifted off Γ, lacks the crystal's symmetry. For 107 bulk crystals with that warning, the HSE06 gaps were within 0.1 eV of VASP's. Its effect on the slabs is untested.", "warnings": ["Nothing tests how far the two crystals would react in time, or whether this interface could be grown. Other faces, endings or oxygen contents can give very different values."], "caution": "Some of these results are doubtful; see the notes after them.", "substrate": {"formula": "Ca2PI", "space_group": "R-3m", "lattice_lengths_A": [4.289, 4.289, 22.14], "face": "(10-14)", "cells_in_the_ending": 1, "outer_planes_before_relaxing": "CaPI, Ca at 0.5 Å", "on_the_relaxed_bare_face": "each element's outermost atom lies at a depth of 0.0 Å for I, 0.1 Å for Ca and 0.1 Å for P", "hse06_gap_eV": 2.32, "r2scan_rvv10_gap_without_spin_orbit_coupling_eV": 1.91, "spin_orbit_coupling_included": true, "bare_ionisation_energy_eV": 4.45, "bare_electron_affinity_eV": 2.12}, "film": {"formula": "Ca4Al6O13", "space_group": "I-43m", "lattice_lengths_A": [8.784, 8.784, 8.784], "face": "(100)", "cells_in_the_ending": 1, "outer_planes_before_relaxing": "CaO, Al at 1.0 Å, CaO₃ at 1.9 Å, O₂ at 2.4 Å (the cut goes through a plane of Ca₂O₄, and leaves it partly filled, with CaO)", "on_the_relaxed_bare_face": "each element's outermost atom lies at a depth of 0.0 Å for O, 0.4 Å for Al and 1.0 Å for Ca", "note": "The lattice lengths are the unstrained crystal's, and the bare levels the strained film's.", "hse06_gap_eV": 5.6, "r2scan_rvv10_gap_without_spin_orbit_coupling_eV": 4.43, "spin_orbit_coupling_included": false, "bare_ionisation_energy_eV": 7.04, "bare_electron_affinity_eV": 1.45}, "fit": "1 cell of Ca₄Al₆O₁₃(100) on 2 of Ca₂PI(10-14), with [001] along [1-210], in 76.2 Å² and 163 atoms; the film is strained by +1.2% and −2.4% in the plane and +0.5% along its normal", "values": {"valence_offset_eV": -3.94, "conduction_offset_eV": -0.67, "work_of_separation_J_per_m2": 1.09, "shortest_distance_across_A": 2.19, "interface_dipole_eV": -1.35, "alignment": "staggered (type II), with the lower conduction edge in Ca₄Al₆O₁₃ and the higher valence edge in Ca₂PI"}, "standard_errors": {}, "definitions": {"valence_offset_eV": "The film's valence edge less the substrate's.", "conduction_offset_eV": "The film's conduction edge less the substrate's.", "work_of_separation_J_per_m2": "The energy to part the interface into two relaxed slabs, with the film still strained.", "shortest_distance_across_A": "The shortest distance between an atom of the substrate and one of the film.", "interface_dipole_eV": "How far joining raises the film's levels against the substrate's, from where a common vacuum level puts them."}, "search": ["the learned potential PET-MAD, with D3's dispersion, relaxed 32 placings, and has a work of separation of 1.13 J/m² for this one", "Ca₂PI ends, before relaxing and in one cell of its face, in CaPI, Ca at 0.5 Å", "Ca₄Al₆O₁₃ ends, before relaxing and in one cell of its face, in CaO, Al at 1.0 Å, CaO₃ at 1.9 Å, O₂ at 2.4 Å (the cut goes through a plane of Ca₂O₄, and leaves it partly filled, with CaO)"], "other_endings": [], "bonding": "shortest distance across 2.19 Å (O–Ca, the film's atom first); contacts within 1.17 times their covalent radii and 0.7 Å of both atoms' shortest: O–Ca 5.2 per nm² at 2.19–2.48 Å, Al–P 1.3 per nm² at 2.34 Å, Ca–P 1.3 per nm² at 2.98 Å, Ca–I 1.3 per nm² at 3.14 Å", "structure": {"cell_A": [[8.578, 0.0, 0.0], [0.0, 8.888, 0.0], [0.0, 0.0, 53.76]], "symbols": "Ca P I Ca Ca P I Ca Ca P I Ca Ca P I Ca Ca P I Ca Ca P I Ca Ca P I Ca Ca P I Ca Ca P I Ca Ca P I Ca Ca P I Ca Ca P I Ca O Ca Al Ca O O O O O Al Al Al Al O O O O O O O Ca Ca Al Al Ca Ca O O O O O O Al Al Al Al O O O O O O O Ca Ca Al Al Ca Ca O O O O O O Al Al Al Al O O O O O O O Ca Ca Al Al Ca Ca O O O O O O Al Al Al Al O O O O O O O Ca Ca Al Al Ca Ca O O O O O O Al Al Al Al O O O O O O Ca Al Ca O", "substrate_atoms": 48, "positions_from_the_learned_potential_A": [[4.29, 5.64, 7.17], [2.14, 7.39, 7.25], [2.14, 3.0, 7.12], [0.0, 0.37, 7.48], [2.14, 7.64, 10.08], [4.29, 0.62, 10.31], [4.29, 5.04, 10.34], [2.14, 2.47, 10.51], [4.29, 0.82, 13.13], [2.14, 2.68, 13.37], [2.14, 7.12, 13.37], [0.0, 4.54, 13.62], [2.14, 2.89, 16.22], [4.29, 4.75, 16.46], [4.29, 0.3, 16.46], [2.14, 6.61, 16.7], [4.29, 4.95, 19.29], [2.16, 6.79, 19.59], [2.15, 2.35, 19.55], [0.04, 8.64, 19.73], [2.14, 7.0, 22.62], [0.0, 0.06, 22.53], [0.02, 4.36, 22.45], [2.1, 1.77, 23.19], [0.0, 5.64, 7.17], [6.43, 7.39, 7.25], [6.43, 3.0, 7.12], [4.29, 0.37, 7.48], [6.43, 7.64, 10.08], [8.58, 0.62, 10.31], [8.58, 5.04, 10.34], [6.43, 2.47, 10.51], [8.58, 0.82, 13.13], [6.43, 2.68, 13.37], [6.43, 7.12, 13.37], [4.29, 4.54, 13.62], [6.43, 2.89, 16.22], [8.58, 4.75, 16.46], [8.58, 0.3, 16.46], [6.43, 6.61, 16.7], [8.58, 4.94, 19.32], [6.41, 6.84, 19.45], [6.4, 2.35, 19.55], [4.23, 8.71, 19.86], [6.35, 7.09, 22.22], [4.29, 0.1, 22.75], [4.17, 4.43, 22.77], [6.46, 2.07, 22.97], [7.03, 8.5, 46.64], [6.83, 1.83, 46.54], [8.54, 7.97, 46.08], [6.18, 6.2, 45.44], [6.18, 3.83, 45.5], [8.46, 6.36, 45.52], [1.26, 0.07, 45.64], [8.13, 2.06, 44.87], [2.14, 4.63, 44.99], [0.81, 5.54, 44.29], [2.84, 3.47, 44.0], [0.85, 1.05, 44.27], [7.17, 3.33, 44.13], [5.43, 7.34, 43.79], [2.16, 1.98, 43.54], [8.23, 4.53, 43.41], [6.3, 2.49, 42.86], [3.89, 4.07, 42.82], [0.12, 0.14, 42.94], [1.54, 6.54, 43.04], [3.79, 6.37, 42.75], [6.42, 0.16, 42.77], [0.81, 7.73, 41.99], [5.1, 3.24, 41.85], [2.09, 1.86, 41.16], [8.08, 4.65, 41.13], [2.01, 8.52, 40.97], [8.24, 6.9, 40.96], [4.3, 2.0, 40.94], [5.88, 4.48, 40.91], [3.88, 6.48, 40.52], [6.33, 0.03, 40.52], [5.14, 1.04, 39.72], [7.25, 7.66, 39.72], [5.06, 5.46, 39.72], [2.96, 7.74, 39.73], [0.81, 3.25, 39.72], [6.28, 6.43, 38.93], [3.92, 0.08, 38.93], [2.06, 6.94, 38.46], [8.14, 8.46, 38.45], [4.28, 4.44, 38.53], [5.92, 2.07, 38.53], [8.14, 1.83, 38.36], [2.06, 4.68, 38.36], [5.1, 3.26, 37.53], [0.81, 7.7, 37.5], [6.43, 6.35, 36.68], [3.78, 0.16, 36.67], [6.25, 4.1, 36.52], [3.95, 2.41, 36.52], [0.08, 6.41, 36.57], [1.55, 0.09, 36.56], [8.17, 2.04, 36.11], [2.04, 4.48, 36.1], [0.85, 5.49, 35.31], [2.96, 3.21, 35.31], [0.77, 1.02, 35.31], [7.25, 3.29, 35.31], [5.1, 7.7, 35.31], [1.99, 1.99, 34.52], [8.21, 4.52, 34.52], [6.35, 2.49, 34.04], [3.85, 4.02, 34.04], [8.57, 8.89, 34.12], [1.63, 6.51, 34.12], [3.86, 6.27, 33.95], [6.35, 0.24, 33.94], [0.81, 7.7, 33.12], [5.1, 3.25, 33.09], [2.14, 1.91, 32.26], [8.07, 4.6, 32.26], [1.97, 8.54, 32.1], [8.24, 6.85, 32.1], [4.37, 1.97, 32.16], [5.84, 4.53, 32.15], [3.88, 6.48, 31.7], [6.33, 0.03, 31.69], [5.14, 1.04, 30.89], [7.25, 7.66, 30.9], [5.06, 5.46, 30.9], [2.96, 7.74, 30.9], [0.81, 3.25, 30.9], [6.28, 6.43, 30.11], [3.92, 0.08, 30.1], [2.17, 6.99, 29.54], [8.12, 8.38, 29.56], [4.21, 4.44, 29.7], [5.88, 2.06, 29.64], [8.14, 1.81, 29.57], [1.99, 4.75, 29.3], [4.94, 3.21, 28.68], [0.86, 7.7, 28.63], [6.7, 6.24, 27.98], [3.72, 8.71, 27.96], [5.94, 4.03, 27.5], [3.71, 2.3, 27.75], [0.38, 6.26, 27.76], [1.53, 0.14, 27.74], [8.37, 2.32, 27.36], [2.14, 4.51, 26.73], [0.77, 5.52, 26.18], [2.61, 2.89, 26.58], [0.61, 0.99, 26.52], [7.15, 3.22, 26.43], [5.13, 7.35, 26.82], [1.86, 1.8, 25.5], [7.8, 4.75, 25.87], [6.34, 2.31, 25.18], [8.07, 8.77, 25.84], [1.14, 6.61, 24.85], [5.83, 0.01, 25.34], [8.36, 7.68, 24.5], [5.52, 5.55, 25.42], [6.75, 6.97, 24.37]], "relaxed_positions_A": [[4.29, 5.64, 7.17], [2.14, 7.39, 7.25], [2.14, 3.0, 7.12], [0.0, 0.37, 7.48], [2.14, 7.64, 10.08], [4.29, 0.62, 10.31], [4.29, 5.04, 10.34], [2.14, 2.47, 10.51], [4.29, 0.82, 13.13], [2.14, 2.68, 13.37], [2.14, 7.12, 13.37], [0.0, 4.54, 13.62], [2.14, 2.89, 16.22], [4.29, 4.75, 16.46], [4.29, 0.3, 16.46], [2.14, 6.61, 16.7], [4.28, 4.96, 19.27], [2.15, 6.81, 19.61], [2.15, 2.36, 19.56], [0.03, 8.66, 19.74], [2.14, 7.0, 22.61], [-0.0, 0.05, 22.56], [0.02, 4.34, 22.47], [2.1, 1.78, 23.19], [0.0, 5.64, 7.17], [6.43, 7.39, 7.25], [6.43, 3.0, 7.12], [4.29, 0.37, 7.48], [6.43, 7.64, 10.08], [8.58, 0.62, 10.31], [8.58, 5.04, 10.34], [6.43, 2.47, 10.51], [8.58, 0.82, 13.13], [6.43, 2.68, 13.37], [6.43, 7.12, 13.37], [4.29, 4.54, 13.62], [6.43, 2.89, 16.22], [8.58, 4.75, 16.46], [8.58, 0.3, 16.46], [6.43, 6.61, 16.7], [8.57, 4.96, 19.31], [6.41, 6.85, 19.47], [6.4, 2.37, 19.56], [4.23, 8.72, 19.86], [6.36, 7.08, 22.22], [4.29, 0.09, 22.77], [4.15, 4.43, 22.81], [6.44, 2.08, 22.95], [7.04, 8.5, 46.63], [6.85, 1.84, 46.52], [8.56, 7.97, 46.07], [6.2, 6.21, 45.43], [6.19, 3.83, 45.49], [8.48, 6.37, 45.51], [1.28, 0.07, 45.63], [8.15, 2.06, 44.85], [2.16, 4.63, 44.98], [0.83, 5.54, 44.28], [2.85, 3.47, 43.99], [0.87, 1.05, 44.26], [7.19, 3.34, 44.12], [5.44, 7.35, 43.77], [2.17, 1.98, 43.53], [8.24, 4.53, 43.4], [6.31, 2.49, 42.85], [3.91, 4.07, 42.81], [0.13, 0.14, 42.93], [1.55, 6.55, 43.03], [3.8, 6.38, 42.74], [6.43, 0.17, 42.76], [0.83, 7.73, 41.98], [5.12, 3.25, 41.84], [2.1, 1.86, 41.15], [8.1, 4.65, 41.12], [2.02, 8.52, 40.96], [8.25, 6.9, 40.95], [4.32, 2.0, 40.92], [5.9, 4.48, 40.9], [3.89, 6.48, 40.51], [6.34, 0.03, 40.5], [5.16, 1.05, 39.71], [7.26, 7.66, 39.71], [5.08, 5.47, 39.71], [2.97, 7.74, 39.72], [0.83, 3.26, 39.71], [6.3, 6.43, 38.92], [3.94, 0.08, 38.92], [2.08, 6.94, 38.44], [8.16, 8.46, 38.44], [4.3, 4.45, 38.52], [5.94, 2.07, 38.52], [8.16, 1.83, 38.35], [2.07, 4.69, 38.35], [5.12, 3.26, 37.52], [0.83, 7.7, 37.49], [6.44, 6.36, 36.66], [3.79, 0.16, 36.66], [6.27, 4.1, 36.5], [3.97, 2.41, 36.5], [0.09, 6.42, 36.56], [1.57, 0.09, 36.55], [8.18, 2.04, 36.1], [2.05, 4.48, 36.09], [0.87, 5.49, 35.29], [2.97, 3.22, 35.3], [0.79, 1.02, 35.3], [7.26, 3.3, 35.3], [5.12, 7.7, 35.3], [2.01, 1.99, 34.51], [8.23, 4.52, 34.5], [6.37, 2.5, 34.03], [3.87, 4.02, 34.03], [8.58, 8.89, 34.1], [1.65, 6.52, 34.11], [3.87, 6.28, 33.94], [6.36, 0.24, 33.93], [0.83, 7.7, 33.11], [5.12, 3.26, 33.08], [2.15, 1.91, 32.25], [8.08, 4.6, 32.25], [1.98, 8.55, 32.09], [8.25, 6.86, 32.09], [4.38, 1.97, 32.15], [5.86, 4.53, 32.14], [3.89, 6.48, 31.68], [6.34, 0.03, 31.68], [5.16, 1.05, 30.88], [7.26, 7.66, 30.89], [5.08, 5.47, 30.88], [2.97, 7.74, 30.89], [0.83, 3.26, 30.89], [6.3, 6.43, 30.09], [3.94, 0.08, 30.09], [2.17, 6.99, 29.55], [8.14, 8.38, 29.56], [4.22, 4.44, 29.7], [5.9, 2.07, 29.64], [8.16, 1.81, 29.54], [1.99, 4.75, 29.26], [4.96, 3.21, 28.67], [0.87, 7.7, 28.62], [6.72, 6.26, 27.95], [3.74, 8.72, 27.93], [5.95, 4.05, 27.49], [3.74, 2.29, 27.74], [0.4, 6.26, 27.77], [1.54, 0.17, 27.75], [8.35, 2.3, 27.34], [2.15, 4.49, 26.75], [0.79, 5.51, 26.19], [2.63, 2.88, 26.58], [0.6, 0.98, 26.51], [7.14, 3.23, 26.42], [5.13, 7.36, 26.81], [1.85, 1.81, 25.5], [7.81, 4.76, 25.89], [6.34, 2.32, 25.17], [8.07, 8.72, 25.88], [1.16, 6.6, 24.86], [5.85, 0.01, 25.31], [8.36, 7.66, 24.52], [5.52, 5.54, 25.41], [6.75, 6.96, 24.37]], "largest_force_eV_per_A": 0.064}, "notes_on_the_results": {"warnings": ["Ca₄Al₆O₁₃'s bare levels, and so the dipole, are those of its partly filled plane, and may be far from a real surface's. So may the line-up, where the crystals hardly bond.", "The joined cell has rearranged, moving an atom of Ca in Ca₄Al₆O₁₃ by 3.4 Å, and another search could end elsewhere.", "Alone, the slab of Ca₄Al₆O₁₃ has rearranged, moving an atom of Ca by 3.2 Å, much as in the joined cell. Its bare levels are that slab's, and the work is measured against it."]}, "run_times": ["structure search with the learned potential PET-MAD and D3 (163 atoms): 446 s on 16 vCPUs (AMD EPYC).", "r²SCAN+rVV10 potentials and edges of a bulk crystal in our DFT code, 2 runs (4 to 23 atoms): 6 to 21 s each on 16 vCPUs (AMD EPYC, Intel Xeon).", "HSE06 band edges of a bulk crystal in our DFT code, 2 runs (4 to 23 atoms): 7 to 90 s each on 16 vCPUs (AMD EPYC).", "r²SCAN+rVV10 relaxation of a slab in our DFT code, 3 runs (48 to 163 atoms): 52 to 356 s each on 16 vCPUs (Intel Xeon).", "r²SCAN+rVV10 single point of a slab in our DFT code, 3 runs (48 to 163 atoms): 36 to 486 s each on 16 vCPUs (AMD EPYC, Intel Xeon)."]}